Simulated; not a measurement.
{"material": "amorphous La₅₁Al₂₆Si₁₄Ta₉ oxide", "family": "silicate, aluminate and oxynitride glasses", "design": {"Al": 26, "Mg": 0, "Sr": 0, "La": 51, "Y": 0, "Sc": 0, "Ta": 9, "Ti": 0, "nitrogen": 0}, "nominal_atomic_percent": {"La": 19.17, "Al": 9.77, "Si": 5.26, "Ta": 3.38, "O": 62.41}, "method": "One small cell of this glass, which a learned potential quenched from the melt. r²SCAN in the DFT code relaxed the atoms without spin, in a cell whose volume the potential had set, and HSE06 was run on the result. A gap lies between a cell's highest filled and lowest empty levels at Γ, so tail and defect states count. The formation energy is from the elements' crystals and O₂ and N₂ molecules, with no correction. The quench is many orders of magnitude faster than any real melt's, and the glass has no hydrogen or pores, so a deposited film may be denser or lighter. This composition may crystallise or unmix when it is really melted.", "check_against_measurements": "None of these values has been checked against measurements.", "atoms_in_the_cell": {"Al": 7, "La": 16, "O": 50, "Si": 4, "Ta": 3}, "shows_crystalline_order": false, "formation_energy_ev_per_atom": -3.424, "r2scan_gap_ev": 4.308, "hse06_gap_ev": 5.518, "relaxation": {"converged": true, "steps": 7, "energy_change_ev": -0.206, "largest_force_left_ev_per_angstrom": 0.029}, "structure_from_the_learned_potential": {"cubic_cell_side_angstrom": 10.567, "positions_angstrom": {"Al": [[1.476, 1.677, 2.576], [4.512, 4.237, 7.774], [10.15, 3.743, 1.905], [0.133, 9.568, 6.627], [8.292, 1.874, 4.794], [7.378, 9.888, 5.711], [9.203, 7.644, 7.985]], "La": [[9.167, 4.99, 5.565], [3.351, 3.851, 1.14], [6.787, 7.981, 2.232], [7.309, 5.269, 9.128], [0.576, 4.923, 9.182], [3.074, 9.892, 7.83], [1.952, 6.832, 6.043], [0.008, 8.542, 10.489], [4.73, 2.408, 4.546], [1.499, 2.538, 6.393], [3.868, 10.452, 1.01], [9.957, 9.324, 3.626], [6.412, 9.247, 9.202], [5.897, 7.119, 5.715], [8.231, 0.98, 1.311], [8.958, 1.563, 8.011]], "O": [[8.449, 0.612, 3.616], [0.824, 4.878, 6.681], [8.94, 9.314, 1.52], [7.123, 1.258, 9.628], [5.724, 5.321, 7.153], [0.828, 4.235, 0.781], [7.503, 5.9, 3.917], [9.636, 2.557, 5.729], [10.554, 6.95, 4.611], [7.244, 1.078, 6.002], [10.395, 2.132, 2.492], [3.773, 8.476, 5.313], [6.145, 9.812, 0.978], [1.313, 9.24, 5.347], [5.666, 6.943, 9.573], [4.912, 6.767, 3.421], [10.358, 4.917, 3.202], [1.428, 2.481, 8.912], [4.718, 0.616, 8.872], [3.171, 0.708, 5.709], [3.511, 4.939, 9.125], [9.01, 3.803, 8.39], [3.22, 8.593, 2.588], [8.721, 9.128, 8.824], [8.386, 3.59, 1.59], [0.602, 0.492, 7.337], [9.118, 9.628, 5.966], [0.237, 7.422, 2.052], [2.229, 6.218, 3.389], [7.379, 3.266, 4.217], [5.282, 3.907, 2.644], [3.922, 8.818, 9.912], [9.409, 6.602, 9.429], [8.209, 6.621, 6.986], [1.577, 0.005, 3.098], [5.625, 3.215, 8.713], [3.666, 3.493, 6.433], [3.415, 7.439, 7.754], [7.021, 5.819, 1.206], [0.307, 8.055, 7.513], [1.751, 6.977, 9.9], [2.012, 1.69, 0.851], [1.758, 10.386, 9.794], [2.68, 2.721, 3.307], [3.666, 6.336, 1.13], [6.273, 9.156, 6.891], [4.916, 2.101, 0.446], [4.396, 0.332, 3.41], [10.086, 1.14, 10.26], [7.164, 8.773, 4.336]], "Si": [[5.578, 1.831, 9.55], [1.128, 1.324, 10.031], [0.551, 6.353, 3.191], [3.532, 6.995, 2.628]], "Ta": [[3.035, 9.896, 4.322], [7.043, 4.565, 2.649], [3.67, 6.913, 9.611]]}}, "structure_relaxed_by_dft": {"cubic_cell_side_angstrom": 10.567, "positions_angstrom": {"Al": [[1.464, 1.682, 2.576], [4.529, 4.214, 7.763], [10.158, 3.742, 1.908], [0.107, 9.6, 6.637], [8.338, 1.839, 4.748], [7.333, 9.925, 5.665], [9.177, 7.631, 8.029]], "La": [[9.137, 4.914, 5.639], [3.373, 3.861, 1.279], [6.806, 7.954, 2.205], [7.28, 5.26, 9.119], [0.589, 4.897, 9.188], [3.072, 9.914, 7.86], [1.907, 6.865, 6.055], [0.025, 8.52, 10.511], [4.888, 2.304, 4.649], [1.525, 2.521, 6.344], [3.888, 10.476, 1.016], [9.897, 9.27, 3.653], [6.399, 9.239, 9.196], [5.889, 7.134, 5.714], [8.248, 0.981, 1.301], [8.99, 1.559, 8.015]], "O": [[8.475, 0.591, 3.559], [0.825, 4.849, 6.66], [8.969, 9.34, 1.499], [7.139, 1.256, 9.599], [5.735, 5.283, 7.101], [0.85, 4.246, 0.806], [7.491, 5.921, 3.894], [9.654, 2.453, 5.763], [10.534, 6.912, 4.633], [7.049, 1.12, 5.782], [10.389, 2.134, 2.498], [3.73, 8.455, 5.269], [6.145, 9.808, 0.98], [1.275, 9.245, 5.352], [5.676, 6.967, 9.516], [4.879, 6.821, 3.393], [10.378, 4.856, 3.253], [1.459, 2.495, 8.9], [4.706, 0.637, 8.944], [3.161, 0.682, 5.722], [3.531, 4.967, 9.071], [9.002, 3.834, 8.26], [3.128, 8.612, 2.549], [8.727, 9.125, 8.867], [8.402, 3.617, 1.559], [0.692, 0.469, 7.374], [9.088, 9.856, 6.018], [0.152, 7.36, 2.071], [2.208, 6.224, 3.375], [7.548, 3.302, 4.196], [5.308, 3.865, 2.786], [3.905, 8.815, 9.942], [9.406, 6.579, 9.463], [8.159, 6.645, 7.023], [1.539, 0.028, 3.133], [5.649, 3.211, 8.713], [3.72, 3.397, 6.445], [3.459, 7.491, 7.738], [6.917, 5.772, 1.196], [0.256, 8.061, 7.495], [1.738, 6.964, 9.821], [2.023, 1.723, 0.855], [1.757, 10.398, 9.832], [2.678, 2.721, 3.308], [3.655, 6.36, 1.109], [6.254, 9.185, 6.856], [4.985, 2.146, 0.483], [4.416, 0.288, 3.446], [10.108, 1.204, 10.232], [7.257, 8.746, 4.334]], "Si": [[5.604, 1.847, 9.575], [1.155, 1.352, 10.03], [0.522, 6.311, 3.211], [3.494, 7.031, 2.601]], "Ta": [[3.009, 9.904, 4.329], [7.056, 4.573, 2.653], [3.664, 6.924, 9.585]]}}, "run_times": ["a learned potential's quench at 7 K/ps in LAMMPS, 4 melts to a run, 4 runs (401 to 402 atoms): 2,894 to 4,217 s each on 4 vCPUs (AMD EPYC).", "a learned potential's quench of 6 small cells in LAMMPS (80 atoms): 215 s on 4 vCPUs (AMD EPYC).", "r²SCAN relaxation, 6 runs (80 to 82 atoms): 31 to 70 s each on 16 vCPUs (AMD EPYC, Intel Xeon).", "r²SCAN single point, 6 runs (80 to 82 atoms): 9 to 15 s each on 16 vCPUs (AMD EPYC, Intel Xeon).", "HSE06 single point, 6 runs (80 to 82 atoms): 17 to 50 s each on 16 vCPUs (AMD EPYC, Intel Xeon)."]}